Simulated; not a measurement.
{"material": "Fm-3m Co₂FeAl(111) on R-3m RbDyO₂(0001)", "family": "metals on semiconductors and insulators", "design": {"substrate": "RbDyO2", "film": "Co2FeAl", "fit": 1}, "method": "One abrupt interface between two stoichiometric slabs in vacuum, at 0 K, with the film strained to the substrate. Indices are on the axes of each space group's standard setting. Each crystal was relaxed beforehand in r²SCAN+rVV10 in VASP. The learned potential PET-MAD ranked its faces and endings, and with D3 chose the arrangement, and but for magnetic metals and some other magnets set the film's thinning and inner displacements and each slab's far face, which DFT holds as they are. r²SCAN+rVV10 in our DFT code (PAW, 480 eV, dipole correction) relaxed up to 6 Å on each side of the interface, and the same atoms of each slab alone, for up to three pairs of endings. The values are those of the pair with the highest work of separation less the cost of its two cuts, which is the potential's less what the bare slabs gain in DFT. Band edges are those of the unstrained bulk crystals in HSE06, plus any spin–orbit shift from r²SCAN in VASP, lined up by the atoms' potentials in each slab's middle, and followed to the interface along any field there.", "check_against_measurements": {"summary": "The barriers were compared with published measurements on 249 pairs, whatever face was measured and with a pair's two barriers related by its measured gap, and were 0.45 eV off for electrons and 0.53 for holes (root mean square), with the largest misses on wide gaps. Their differences between two substrates under one metal beat predicting none, though for electrons only narrowly without the gaps of over 5 eV, but those between two metals on one substrate didn't: they were 0.44 eV off against 0.38, though 70% of those measured at 0.2 eV or more had the right sign. The works were compared with those of 62 pairs, mostly from liquid drops on ceramics or glass and then raised by 28% (the median by which the solid metals' calculated surface energies exceed their liquids' measured surface tensions), and were 0.76 J/m² too high on average, most of all on nitrides, SiC and diamond, and their differences were worse than predicting none (1.04 against 0.54 J/m²). The dipole is unchecked. Where two metals' barriers were calculated to differ by 0.65 eV or more, the measured difference was typically a third of that, so a ranking of metals is the calculation's, and may not hold in real contacts. The 25 electron barriers that were calculated at 0.6 eV or less, with 1.5 eV or more for holes, were 0.5 eV too low on average. About a fifth of the library was added after this comparison: most of its magnets, ordered alloys and semimetals, every crystal of over 24 atoms, and those with Pr, Nd or a noble gas. Eleven electron barriers with those metals, seven of them Cr's, were then 0.77 eV off, or 0.43 without Cr on BN, which was 2.2 eV too low. Three more were stopped unfinished.", "properties": {"electron barrier": {"bar": "missed, with an error in a change of substrate of 0.63 eV, against a bar of 0.40 and 1.31 for predicting no change", "least_change_taken_as_resolved": "0.65 eV"}, "hole barrier": {"bar": "missed, with an error in a change of substrate of 0.80 eV, against a bar of 0.40 and 1.71 for predicting no change", "least_change_taken_as_resolved": "0.8 eV"}}, "failed": {"a barrier's change between two metals on one substrate": "an error of 0.44 eV, against a bar of 0.40 and 0.38 for predicting no change", "work of separation": "an error in a change of 1.04 J/m², against a bar of 0.45 and 0.54 for predicting no change"}}, "known_limit": "Against measurements of liquid metals on crystals with a gap, this method's works of separation did worse than predicting no change. They are those of ideal, clean faces, and can be many times the measured ones, above all on diamond, SiC and nitrides. Where our DFT code holds a lanthanide's 4f shell in the core, it uses pslibrary's PAW files with an added f projector. That projector was set by agreement with VASP, so a repeat in VASP isn't wholly independent.", "warnings": ["The 4f electrons of Dy are held in the core, as for a trivalent atom, by pslibrary's PAW files with an added f projector that was set by agreement with VASP.", "Nothing tests how far the two crystals would react in time, or whether this interface could be grown. Other faces, endings or oxygen contents can give very different values."], "caution": "Some of these results are doubtful; see the notes after them.", "substrate": {"formula": "RbDyO2", "space_group": "R-3m", "lattice_lengths_A": [3.466, 3.466, 19.428], "face": "(0001)", "cells_in_the_ending": 2, "outer_planes_before_relaxing": "Rb, O₂ at 2.1 Å", "on_the_relaxed_bare_face": "each element's outermost atom lies at a depth of 0.0 Å for Rb, 1.8 Å for O and 2.9 Å for Dy", "hse06_gap_eV": 5.04, "r2scan_rvv10_gap_without_spin_orbit_coupling_eV": 4.04, "spin_orbit_coupling_included": true, "bare_ionisation_energy_eV": 2.27, "bare_electron_affinity_eV": -2.76}, "film": {"formula": "Co2FeAl", "space_group": "Fm-3m", "lattice_lengths_A": [5.644, 5.644, 5.644], "face": "(111)", "cells_in_the_ending": 1, "outer_planes_before_relaxing": "Co, Fe at 0.8 Å, Co at 1.6 Å, Al at 2.4 Å", "on_the_relaxed_bare_face": "each element's outermost atom lies at a depth of 0.0 Å for Co, 0.8 Å for Fe and 2.4 Å for Al", "note": "The lattice lengths are the unstrained crystal's, and the bare levels the strained film's.", "bare_work_function_eV": 4.05}, "fit": "3 cells of Co₂FeAl(111) on 4 of RbDyO₂(0001), with [11-2] along [1-210], in 41.6 Å² and 96 atoms; the film is strained by +0.3% and +0.3% in the plane and −0.3% along its normal", "values": {"electron_barrier_eV": 4.31, "hole_barrier_eV": 0.72, "work_of_separation_J_per_m2": 0.38, "shortest_distance_across_A": 3.71, "interface_dipole_eV": 2.5}, "standard_errors": {}, "definitions": {"electron_barrier_eV": "The substrate's conduction edge less the Fermi level.", "hole_barrier_eV": "The Fermi level less the substrate's valence edge.", "work_of_separation_J_per_m2": "The energy to part the interface into two relaxed slabs, with the film still strained.", "shortest_distance_across_A": "The shortest distance between an atom of the substrate and one of the film.", "interface_dipole_eV": "How far joining raises the film's levels against the substrate's, from where a common vacuum level puts them."}, "search": ["the learned potential PET-MAD, with D3's dispersion, relaxed 30 placings of 3 pairs of endings, and has a work of separation of 0.58 J/m² for this one", "RbDyO₂(0001) is made neutral by a partly filled outer plane, and ends, before relaxing and in 2 cells of its face, in Rb, O₂ at 2.1 Å", "Co₂FeAl ends, before relaxing and in one cell of its face, in Co, Fe at 0.8 Å, Co at 1.6 Å, Al at 2.4 Å", "the potential has no spin, and was given Y in place of Dy, Ni in place of Co and Cr in place of Fe", "in the search, ferromagnetic Co₂FeAl kept its bulk's structure throughout"], "other_endings": ["in the same DFT with Co₂FeAl ending in Al, Co at 0.8 Å, Fe at 1.6 Å, Co at 2.4 Å, which ranks 0.03 J/m² behind: electron barrier 4.28 eV, hole barrier 0.76 eV, dipole +2.96 eV and work of separation 0.40 J/m², with a bare work function of 4.48 eV for Co₂FeAl and Al–Rb nearest across (its joined cell's furthest atom, of Rb, moved 0.23 Å; less sure, for states deep in a bare slab's gap)", "1 more pair of endings gave no result in DFT"], "bonding": "shortest distance across 3.71 Å (Co–Rb, the film's atom first); contacts within 1.17 times their covalent radii and 0.7 Å of both atoms' shortest: Co–Rb 9.6 per nm² at 3.71–3.79 Å, Fe–Rb 4.8 per nm² at 4.07–4.09 Å", "structure": {"cell_A": [[-6.933, 0.0, 0.0], [3.466, -6.004, 0.0], [0.0, 0.0, 48.0]], "symbols": "Rb O O Dy Dy O O Rb Rb O O Dy Dy O O Rb Rb O O Dy Dy O O Rb Rb O O Dy Dy O O Rb Rb O O Dy Dy O O Rb Rb O O Dy Dy O O Rb Al Co Fe Co Al Co Fe Co Al Co Fe Co Al Co Fe Co Al Co Fe Co Al Co Fe Co Al Co Fe Co Al Co Fe Co Al Co Fe Co Al Co Fe Co Al Co Fe Co Al Co Fe Co", "substrate_atoms": 48, "positions_from_the_learned_potential_A": [[-1.86, -3.08, 6.85], [-3.43, -3.98, 8.8], [-0.07, -4.04, 8.69], [0.01, -2.0, 9.78], [-3.48, -2.01, 9.93], [-1.71, -2.99, 11.05], [-0.04, -0.02, 11.0], [-0.0, -4.0, 13.09], [-3.47, -4.0, 13.09], [-1.73, -5.0, 15.19], [-0.0, -2.0, 15.19], [1.73, -3.0, 16.33], [-1.73, -3.0, 16.33], [-1.73, -1.0, 17.48], [-3.47, -4.0, 17.48], [-0.0, -2.0, 19.57], [-1.73, -5.0, 19.57], [-1.75, -3.01, 21.54], [-5.16, -2.98, 21.59], [-3.47, -4.01, 22.86], [-1.72, -0.99, 22.72], [-0.03, -2.02, 23.8], [-3.4, -1.97, 23.9], [-1.53, -2.89, 25.85], [-3.6, -0.08, 6.85], [-5.16, -0.97, 8.8], [-1.8, -1.04, 8.69], [1.74, -5.0, 9.78], [-1.75, -5.01, 9.93], [0.02, -5.99, 11.05], [1.69, -3.02, 11.0], [-1.73, -1.0, 13.09], [-5.2, -1.0, 13.09], [-3.47, -2.0, 15.19], [1.73, -5.0, 15.19], [-6.93, -0.0, 16.33], [-3.47, -0.0, 16.33], [-0.0, -4.0, 17.48], [-5.2, -1.0, 17.48], [1.73, -5.0, 19.57], [-3.47, -2.0, 19.57], [-3.48, -0.01, 21.54], [-3.43, -5.98, 21.59], [-5.21, -1.01, 22.84], [0.02, -4.0, 22.72], [1.69, -5.03, 23.82], [-1.67, -4.97, 23.9], [0.04, -6.0, 25.86], [-5.11, -2.81, 41.15], [-6.27, -0.81, 40.34], [-0.49, -2.81, 39.53], [-5.11, -2.81, 38.71], [-6.27, -0.81, 37.9], [-0.49, -2.81, 37.09], [-5.11, -2.81, 36.28], [-6.27, -0.81, 35.47], [-0.49, -2.81, 34.66], [-5.11, -2.81, 33.84], [-6.27, -0.81, 33.03], [-0.49, -2.81, 32.22], [-5.11, -2.81, 31.41], [-6.27, -0.81, 30.6], [-0.49, -2.81, 29.78], [-5.11, -2.81, 28.97], [-1.65, -4.81, 41.15], [-2.8, -2.81, 40.34], [-3.96, -4.81, 39.53], [-1.65, -4.81, 38.71], [-2.8, -2.81, 37.9], [-3.96, -4.81, 37.09], [-1.65, -4.81, 36.28], [-2.8, -2.81, 35.47], [-3.96, -4.81, 34.66], [-1.65, -4.81, 33.84], [-2.8, -2.81, 33.03], [-3.96, -4.81, 32.22], [-1.65, -4.81, 31.41], [-2.8, -2.81, 30.6], [-3.96, -4.81, 29.78], [-1.65, -4.81, 28.97], [-1.65, -0.81, 41.15], [0.67, -4.81, 40.34], [-3.96, -0.81, 39.53], [-1.65, -0.81, 38.71], [0.67, -4.81, 37.9], [-3.96, -0.81, 37.09], [-1.65, -0.81, 36.28], [0.67, -4.81, 35.47], [-3.96, -0.81, 34.66], [-1.65, -0.81, 33.84], [0.67, -4.81, 33.03], [-3.96, -0.81, 32.22], [-1.65, -0.81, 31.41], [0.67, -4.81, 30.6], [-3.96, -0.81, 29.78], [-1.65, -0.81, 28.97]], "relaxed_positions_A": [[-1.86, -3.08, 6.85], [-3.43, -3.98, 8.8], [-0.07, -4.04, 8.69], [0.01, -2.0, 9.78], [-3.48, -2.01, 9.93], [-1.71, -2.99, 11.05], [-0.04, -0.02, 11.0], [0.0, -4.0, 13.09], [-3.47, -4.0, 13.09], [-1.73, -5.0, 15.19], [0.0, -2.0, 15.19], [1.73, -3.0, 16.33], [-1.73, -3.0, 16.33], [-1.73, -1.0, 17.48], [-3.47, -4.0, 17.48], [0.0, -2.0, 19.57], [-1.73, -5.0, 19.57], [-1.76, -3.02, 21.61], [-5.16, -2.98, 21.66], [-3.48, -4.01, 22.88], [-1.73, -0.99, 22.73], [-0.04, -2.02, 23.83], [-3.4, -1.96, 23.94], [-1.56, -2.9, 25.84], [-3.6, -0.08, 6.85], [-5.16, -0.97, 8.8], [-1.8, -1.04, 8.69], [1.74, -5.0, 9.78], [-1.75, -5.01, 9.93], [0.02, -5.99, 11.05], [1.69, -3.02, 11.0], [-1.73, -1.0, 13.09], [-5.2, -1.0, 13.09], [-3.47, -2.0, 15.19], [1.73, -5.0, 15.19], [-6.93, 0.0, 16.33], [-3.47, 0.0, 16.33], [0.0, -4.0, 17.48], [-5.2, -1.0, 17.48], [1.73, -5.0, 19.57], [-3.47, -2.0, 19.57], [-3.49, -0.01, 21.6], [-3.43, -5.98, 21.66], [-5.21, -1.0, 22.86], [0.01, -4.0, 22.73], [1.68, -5.03, 23.84], [-1.67, -4.96, 23.94], [0.05, -5.97, 25.85], [-5.1, -2.82, 41.1], [-6.26, -0.82, 40.29], [-0.48, -2.82, 39.48], [-5.1, -2.82, 38.66], [-6.26, -0.82, 37.85], [-0.48, -2.82, 37.04], [-5.1, -2.82, 36.23], [-6.26, -0.82, 35.42], [-0.48, -2.82, 34.6], [-5.1, -2.82, 33.77], [-6.26, -0.82, 32.96], [-0.48, -2.82, 32.15], [-5.11, -2.82, 31.35], [-6.26, -0.81, 30.39], [-0.47, -2.82, 29.79], [-5.11, -2.81, 28.96], [-1.64, -4.82, 41.1], [-2.79, -2.82, 40.29], [-3.95, -4.82, 39.48], [-1.64, -4.82, 38.66], [-2.79, -2.82, 37.85], [-3.95, -4.82, 37.04], [-1.64, -4.82, 36.23], [-2.79, -2.82, 35.42], [-3.95, -4.82, 34.6], [-1.64, -4.82, 33.77], [-2.79, -2.82, 32.96], [-3.95, -4.82, 32.15], [-1.64, -4.82, 31.37], [-2.79, -2.82, 30.38], [-3.96, -4.81, 29.78], [-1.64, -4.83, 29.01], [-1.64, -0.82, 41.1], [0.67, -4.82, 40.29], [-3.95, -0.82, 39.48], [-1.64, -0.82, 38.66], [0.67, -4.82, 37.85], [-3.95, -0.82, 37.04], [-1.64, -0.82, 36.23], [0.67, -4.82, 35.42], [-3.95, -0.82, 34.6], [-1.64, -0.82, 33.77], [0.67, -4.82, 32.96], [-3.95, -0.82, 32.15], [-1.64, -0.82, 31.37], [0.67, -4.83, 30.38], [-3.95, -0.83, 29.79], [-1.63, -0.82, 29.01]], "largest_force_eV_per_A": 0.068}, "notes_on_the_results": {"warnings": ["Alone, the slab of RbDyO₂ has states deep in its gap, as a face that isn't fully reconstructed does. Its bare levels, the dipole and the work may therefore be far from a real surface's, and so may the line-up where the crystals hardly bond."]}, "run_times": ["structure search with the learned potential PET-MAD and D3 (96 atoms): 108 s on 16 vCPUs (AMD EPYC).", "r²SCAN+rVV10 potentials and edges of a bulk crystal in our DFT code (4 atoms): 6 s on 16 vCPUs (AMD EPYC).", "HSE06 band edges of a bulk crystal in our DFT code (4 atoms): 16 s on 16 vCPUs (AMD EPYC).", "r²SCAN+rVV10 relaxation of a slab in our DFT code, 5 runs (48 to 96 atoms): 532 to 3,566 s each on 16 vCPUs (AMD EPYC, Intel Xeon).", "r²SCAN+rVV10 single point of a slab in our DFT code, 2 runs (96 atoms): 572 to 1,347 s each on 60 vCPUs (AMD EPYC, Intel Xeon).", "r²SCAN+rVV10 relaxation of a slab in our DFT code (48 atoms): 146 s on 16 vCPUs (Intel Xeon).", "r²SCAN+rVV10 single point of a slab in our DFT code, 3 runs (48 atoms): 80 to 261 s each on 16 vCPUs (AMD EPYC, Intel Xeon)."]}